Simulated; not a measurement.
{"reaction": "Al(CH3)2Cl + SiCl4 → Al(CH3)Cl2 + SiCl3CH3", "what": "Exchange of ligands in the gas: CH3 on Al changes places with Cl on the Si of SiCl4.", "about": "One reaction of two uncharged molecules in the gas. The first is a precursor for atomic layer or chemical vapour deposition, a fragment of one or the product of its earlier exchanges, and the other a co-reactant, etchant, by-product or radical that it may meet. Such reactions run where doses overlap, and are only analogues of those on a surface. The reaction was listed by rule, so the same pair may react faster in another way, and its molecules may never have been made. Each is taken as a monomer, though some, such as BH3 and many of Al's, dimerise. Formulas show which atoms are joined, and no multiple bonds.", "method": {"program": "PySCF 2.15.1, in Gaussian basis sets with density fitting. Elements beyond Kr have scalar-relativistic core potentials, and lighter ones no relativity.", "search": "The learned potential OrbMol-v2 searched each molecule's shapes, conformers and spins. It sought the path from random guesses with the bonds half made, and by drawing the free molecules together, and followed each saddle down on both sides. Isomers of one complex are taken to interconvert freely.", "structures": "The lowest few forms of each molecule and the lowest path's saddles were relaxed in ωB97X-D3(BJ), in def2-TZVP with def2-SVP on C and H. So were that path's intermediates, and the reactants' complex and the deepest one where the potential binds them by over 34 kJ/mol, in one whole spin. That functional also gave the harmonic vibrations (by finite differences), the dipoles, the Mayer bond orders and the Hirshfeld charges, whose free atoms are spherical, spin-restricted Hartree–Fock ones.", "energies": "Single points on those structures in def2-TZVPD, with no counterpoise correction. ωB97M-V is the main method, and each molecule has the spin that is lowest in it. Open shells are unrestricted, and so is a singlet saddle, pair's complex or molecule with a partly filled d shell, where ωB97X-D3(BJ) finds that lower. Those states were tested for stability only in that functional, from which the others start. The d⁰ molecules of Cr, Ru and Os were tested too, unless a doubt says otherwise, but are taken as open shells only where all four functionals prefer that by 8 kJ/mol or more, since exact exchange favours it. Other singlet molecules are restricted and untested. r²SCAN has no exact exchange, and usually puts barriers too low. Spin–orbit coupling is left out, but for the levels of free O, OH and halogen atoms, which are from separate first-order PBE0 runs in our DFT code.", "CCSD(T)": "On restricted Hartree–Fock orbitals with a frozen core, in def2-TZVPP, plus MP2's change on going to def2-QZVPP. It isn't extrapolated to a complete basis. Transition metals' outer s and p shells, and the d shells of Ga to Br and In to I, are correlated in these valence bases with no counterpoise correction, which overbinds their saddles and complexes (by up to 26 kJ/mol, or 39%, in a few tests in MP2).", "thermal_terms": "Ideal gases at 1 bar, of rigid rotors with unscaled harmonic vibrations, each in one conformer. The entropy of modes under about 100 cm⁻¹ is damped by Grimme's formula. All the methods share these terms.", "rates": "Transition-state theory from the free reactants over each saddle, with Eckart's tunnelling. That is in series with their meeting, as hard spheres 5 Å across, and with the products' parting, by detailed balance with such a meeting (or for a single product, with its falling apart at kT/h). They're forward rates, in the limit of high pressure, with any complex in a steady state. An error of 10 kJ/mol changes one eightfold at 300 °C. The shared entropies' error can be tenfold too, and isn't in the spread."}, "known_errors": ["Against measurements on small molecules, ωB97M-V missed three of our five marks. Its reaction enthalpies are off by 7 kJ/mol on average (8%) in 27 cases with no transition metal, which passed, and by 20 (24%) in 14 with one, which missed. Its 16 rates of abstraction are off threefold on average, which passed. Its 12 other rates are off twentyfold, and their changes between like cases by 106%, which missed. The worst are its only two of transition metals: Ti(NMe2)4 with NH3 is ten million times too slow, for no known reason, and Fe(CO)4 with H2, which changes spin, 20,000 times too fast. Its 20 activation energies are off by 7 kJ/mol (42%), which missed. In that order CCSD(T), which lacks that Ti case, is off by 6%, 16%, elevenfold, eightfold and 21%. Four more cases have no calculated rate. Nearly all the rates are of silanes and germanes, and none is of Mo, W, Ru, Rh or Ir, nor of an exchange between centres, a silylation, an addition to an oxo or a transfer of O.", "In 47 random cases with a rate, most of them small, a separate search from other random starts gave one over ten times higher in 1 (2%), by 300,000 times, and over ten times lower in 2.", "DFT refines only the potential's lowest saddle for a stage, unless that fails. "], "molecules": {"Al(CH3)2Cl": {"spin": "singlet", "reacting_bonds": ["Al–C 1.94 Å, order 1.10"], "charges_e": ["Al +0.58"], "dipole_D": 2.18, "symmetry_number": 2}, "SiCl4": {"spin": "singlet", "reacting_bonds": ["Si–Cl 2.02 Å, order 1.25"], "charges_e": ["Si +0.34"], "dipole_D": 0.01, "symmetry_number": 12}, "Al(CH3)Cl2": {"spin": "singlet", "reacting_bonds": ["Al–Cl 2.09 Å, order 1.21"], "charges_e": ["Al +0.56"], "dipole_D": 2.13, "symmetry_number": 2}, "SiCl3CH3": {"spin": "singlet", "reacting_bonds": ["Si–C 1.84 Å, order 1.18"], "charges_e": ["Si +0.36"], "dipole_D": 2.03, "symmetry_number": 3}}, "reaction_enthalpy_at_298_K_kJ_mol": {"ωB97M-V": -86.3, "PW6B95-D3(BJ)": -86.2, "PBE0-D3(BJ)": -87.0, "r²SCAN-D4": -88.1, "CCSD(T)": -89.0, "range": "2.8 kJ/mol, 3% of their mean size", "signs": "agree"}, "of_which_zero_point_kJ_mol": 4.4, "reaction_entropy_at_298_K_J_mol_K": 4.7, "ωB97M-V_reaction_free_energy_at_1_bar_kJ_mol": {"100 °C": -88.4, "200 °C": -89.3, "300 °C": -90.2, "400 °C": -91.1}, "paths": [{"whole_spin": "singlet", "tries": 128, "path": "The lowest found. A lower one may exist.", "stages": [{"saddle_between": "the reactants' complex and the products' complex, by descents on the potential, whose saddle is like this one", "imaginary_mode_cm-1": "174i", "enthalpy_over_the_free_reactants_at_298_K_kJ_mol": {"ωB97M-V": 86.2, "PW6B95-D3(BJ)": 77.7, "PBE0-D3(BJ)": 76.3, "r²SCAN-D4": 81.8, "CCSD(T)": 93.7, "range": "17.4 kJ/mol, 21% of their mean size", "signs": "agree"}, "of_which_zero_point_kJ_mol": 7.2, "entropy_at_298_K_J_mol_K": -188.5, "parting": ["Al–C 2.03 Å, order 0.68", "Si–Cl 2.16 Å, order 0.85"], "forming": ["Al–Cl 2.29 Å, order 0.57", "Si–C 2.32 Å, order 0.54"], "other_bonds_between_the_two": ["Al–Si 2.93 Å, order 0.12"], "charge_on_the_first_reactants_atoms_e": -0.05, "structure_Å": "Al 0.00 0.00 0.00; C 1.95 -0.56 0.07; H 2.36 0.12 0.83; H 1.87 0.00 -0.89; H 2.75 -1.26 -0.21; C -1.05 -0.33 -1.58; H -1.12 -1.40 -1.84; H -0.62 0.19 -2.46; H -2.07 0.05 -1.45; Cl -0.04 1.91 0.90; Cl 0.40 -4.31 1.81; Si 1.11 -2.53 0.97; Cl 1.12 -3.21 -0.97; Cl 2.72 -2.33 2.21; Cl -0.65 -1.47 1.63"}], "lowest_complexes_found": [{"what": "the products' complex", "enthalpy_over_the_free_reactants_at_298_K_kJ_mol": {"ωB97M-V": -124.1, "PW6B95-D3(BJ)": -126.0, "PBE0-D3(BJ)": -126.3, "r²SCAN-D4": -124.2, "range": "2.2 kJ/mol, 2% of their mean size", "signs": "agree"}, "entropy_at_298_K_J_mol_K": -158.5, "parting": ["Al–C 3.84 Å, order 0.00", "Si–Cl 3.75 Å, order 0.02"], "forming": ["Al–Cl 2.12 Å, order 1.11", "Si–C 1.83 Å, order 1.21"], "other_bonds_between_the_two": ["Al–Cl 2.50 Å, order 0.38"], "charge_on_the_first_reactants_atoms_e": 0.0}]}], "rates": {"°C": [100, 200, 300, 400], "log10_rate_constant_cm3_per_molecule_and_s": {"ωB97M-V": [-28.4, -25.6, -23.8, -22.6], "PW6B95-D3(BJ)": [-27.2, -24.7, -23.1, -21.9], "PBE0-D3(BJ)": [-27.0, -24.6, -22.9, -21.8], "r²SCAN-D4": [-27.7, -25.2, -23.4, -22.2], "CCSD(T)": [-29.4, -26.5, -24.5, -23.1], "range": [2.4, 1.9, 1.6, 1.3]}, "ωB97M-V_log10_chance_per_collision": [-18.8, -16.2, -14.4, -13.1], "ωB97M-V_limited_at_300_°C_by": "a saddle", "ωB97M-V_tunnelling_factor_at_the_highest_saddle": [1.0, 1.0, 1.0, 1.0]}, "run_times": ["search over shapes, conformers and spins, with the learned potential OrbMol-v2, 4 runs (5 to 10 atoms): 10 to 28 s each on 4 vCPUs (AMD EPYC, Intel Xeon).", "ωB97X-D3(BJ) relaxations and vibrations, and single points in four functionals, in PySCF, 2 runs (7 to 10 atoms): 96 to 141 s each on 4 vCPUs (AMD EPYC).", "ωB97X-D3(BJ) relaxations and vibrations, and single points in four functionals, in PySCF, 2 runs (5 to 8 atoms): 105 to 155 s each on 8 vCPUs (AMD EPYC).", "search for a reaction's path, with the learned potential OrbMol-v2, 2 runs (15 atoms): 291 to 405 s each on 16 vCPUs (AMD EPYC).", "ωB97X-D3(BJ) saddle search and vibrations, and single points in four functionals, in PySCF (15 atoms): 839 s on 16 vCPUs (AMD EPYC).", "ωB97X-D3(BJ) relaxation of a complex, its vibrations, and single points in four functionals, in PySCF (15 atoms): 986 s on 16 vCPUs (AMD EPYC).", "CCSD(T) in a triple-zeta basis, and MP2 in that and a quadruple-zeta one, in PySCF (15 atoms): 3,748 s on 32 vCPUs (AMD EPYC).", "CCSD(T) in a triple-zeta basis, and MP2 in that and a quadruple-zeta one, in PySCF, 4 runs (5 to 10 atoms): 114 to 288 s each on 8 vCPUs (AMD EPYC)."]}